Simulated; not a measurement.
{"material": "Cc Cu₂GeS₃(010) on F-43m InP(110)", "family": "junctions of semiconductors and insulators", "design": {"substrate": "InP", "film": "Cu2GeS3", "fit": 1}, "method": "One abrupt interface between two stoichiometric slabs in vacuum, at 0 K, with the film strained to the substrate. Indices are on the axes of each space group's standard setting. Each crystal was relaxed beforehand in r²SCAN+rVV10 in VASP. The learned potential PET-MAD ranked its faces and endings, and with D3 chose the arrangement, and but for magnetic metals and some other magnets set the film's thinning and inner displacements and each slab's far face, which DFT holds as they are. r²SCAN+rVV10 in our DFT code (PAW, 480 eV, dipole correction) relaxed up to 6 Å on each side of the interface, and the same atoms of each slab alone, for up to three pairs of endings. The values are those of the pair with the highest work of separation less the cost of its two cuts, which is the potential's less what the bare slabs gain in DFT. Band edges are those of the unstrained bulk crystals in HSE06, plus any spin–orbit shift from r²SCAN in VASP, lined up by the atoms' potentials in each slab's middle, and followed to the interface along any field there.", "check_against_measurements": {"summary": "The valence offsets were compared with published measurements on 103 pairs, whatever face was measured, and the conduction offsets on 40, many of them derived from measured gaps. They were 0.91 and 0.93 eV off (root mean square). Half of the valence offsets were within 0.38 eV, but 19 missed by over 1 eV, and the worst by 3.9 eV. Sorted afterwards, those with a face that is said to be made neutral by a partly filled plane, or with a warning of a field, did no better than predicting no change, and those with a gap of over 6 eV were about 1.2 eV off. The work and the dipole are unchecked. About a fifth of the library was added after this comparison: most of its magnets, ordered alloys and semimetals, every crystal of over 24 atoms, and those with Pr, Nd or a noble gas.", "properties": {"valence offset": {"bar": "missed, with a mean error in a change of 0.92 eV, against a bar of 0.35 and 1.76 for predicting no change", "least_change_taken_as_resolved": "0.95 eV"}, "conduction offset": {"bar": "missed, with a mean error in a change of 0.70 eV, against a bar of 0.35 and 1.42 for predicting no change", "least_change_taken_as_resolved": "0.95 eV"}}}, "known_limit": "Our DFT code often warns that a k-mesh, which is shifted off Γ, lacks the crystal's symmetry. For 107 bulk crystals with that warning, the HSE06 gaps were within 0.1 eV of VASP's. Its effect on the slabs is untested.", "warnings": ["Nothing tests how far the two crystals would react in time, or whether this interface could be grown. Other faces, endings or oxygen contents can give very different values."], "substrate": {"formula": "InP", "space_group": "F-43m", "lattice_lengths_A": [5.886, 5.886, 5.886], "face": "(110)", "cells_in_the_ending": 1, "outer_planes_before_relaxing": "InP, InP at 2.1 Å", "on_the_relaxed_bare_face": "each element's outermost atom lies at a depth of 0.0 Å for P and 0.7 Å for In", "hse06_gap_eV": 1.38, "r2scan_rvv10_gap_without_spin_orbit_coupling_eV": 1.06, "spin_orbit_coupling_included": true, "bare_ionisation_energy_eV": 5.61, "bare_electron_affinity_eV": 4.23}, "film": {"formula": "Cu2GeS3", "space_group": "Cc", "lattice_lengths_A": [6.401, 11.17, 6.419], "face": "(010)", "cells_in_the_ending": 1, "outer_planes_before_relaxing": "CuGeS₂, Cu₂S₂ at 1.9 Å", "on_the_relaxed_bare_face": "each element's outermost atom lies at a depth of 0.0 Å for S, 0.9 Å for Ge and 0.9 Å for Cu", "note": "The lattice lengths are the unstrained crystal's, and the bare levels the strained film's.", "hse06_gap_eV": 1.23, "r2scan_rvv10_gap_without_spin_orbit_coupling_eV": 0.46, "spin_orbit_coupling_included": true, "bare_ionisation_energy_eV": 5.8, "bare_electron_affinity_eV": 4.57}, "fit": "2 cells of Cu₂GeS₃(010) on 3 of InP(110), with [101] along [1-1-2], in 73.5 Å² and 162 atoms; the film is strained by −2.3% and −3.1% in the plane and +2.1% along its normal", "values": {"valence_offset_eV": 0.62, "conduction_offset_eV": 0.47, "work_of_separation_J_per_m2": 0.72, "shortest_distance_across_A": 2.16, "interface_dipole_eV": 0.81, "alignment": "staggered (type II), with the lower conduction edge in InP and the higher valence edge in Cu₂GeS₃"}, "standard_errors": {}, "definitions": {"valence_offset_eV": "The film's valence edge less the substrate's.", "conduction_offset_eV": "The film's conduction edge less the substrate's.", "work_of_separation_J_per_m2": "The energy to part the interface into two relaxed slabs, with the film still strained.", "shortest_distance_across_A": "The shortest distance between an atom of the substrate and one of the film.", "interface_dipole_eV": "How far joining raises the film's levels against the substrate's, from where a common vacuum level puts them."}, "search": ["the learned potential PET-MAD, with D3's dispersion, relaxed 32 placings, and has a work of separation of 0.74 J/m² for this one", "InP ends, before relaxing and in one cell of its face, in InP, InP at 2.1 Å", "Cu₂GeS₃ ends, before relaxing and in one cell of its face, in CuGeS₂, Cu₂S₂ at 1.9 Å"], "other_endings": [], "bonding": "shortest distance across 2.16 Å (S–P, the film's atom first); contacts within 1.17 times their covalent radii and 0.7 Å of both atoms' shortest: S–P 2.7 per nm² at 2.16–2.22 Å, Cu–P 1.4 per nm² at 2.35 Å, S–In 2.7 per nm² at 2.52–2.65 Å, Ge–In 1.4 per nm² at 2.65 Å, Cu–In 2.7 per nm² at 2.92–3.03 Å", "structure": {"cell_A": [[4.162, 5.886, 0.0], [-8.324, 5.886, 0.0], [0.0, 0.0, 57.6]], "symbols": "In P In P In P In P In P In P In P In P In P In P In P In P In P In P In P In P In P In P In P In P In P In P In P In P In P In P In P In P In P In P In P In P In P S S Cu Ge S Cu Cu S Ge Cu S S S S Cu Ge S Cu Cu S Ge Cu S S S S Cu Ge S Cu Cu S Ge Cu S S S S Cu Ge S Cu Cu S Ge Cu S S S S Cu Ge S Cu Cu S Ge Cu S S S S Cu Ge S Cu Cu S Ge Cu S S S S Cu Ge S Cu Cu S Ge Cu S S S S Cu Ge S Cu Cu S Ge Cu S S", "substrate_atoms": 66, "positions_from_the_learned_potential_A": [[-4.16, 5.47, 7.29], [-2.08, 10.12, 6.63], [-2.08, 8.82, 8.85], [-4.16, 7.35, 8.95], [-4.16, 5.87, 11.05], [-2.08, 10.27, 10.99], [-2.08, 8.83, 13.09], [-4.16, 7.36, 13.09], [-4.16, 5.89, 15.17], [-2.08, 10.3, 15.17], [-2.08, 8.83, 17.25], [-4.16, 7.36, 17.25], [-4.16, 5.89, 19.34], [-2.08, 10.3, 19.34], [-2.08, 8.83, 21.42], [-4.16, 7.36, 21.42], [-4.12, 5.9, 23.48], [-6.22, 4.45, 23.51], [-2.01, 8.89, 25.6], [-4.13, 7.5, 25.51], [-3.91, 5.92, 27.41], [-6.07, 4.51, 27.73], [-4.16, 11.35, 7.29], [2.08, 4.23, 6.63], [-6.24, 8.82, 8.85], [0.0, 1.47, 8.95], [-4.16, 11.75, 11.05], [2.08, 4.38, 10.99], [2.08, 2.94, 13.09], [0.0, 1.47, 13.09], [0.0, 0.0, 15.17], [2.08, 4.41, 15.17], [2.08, 2.94, 17.25], [0.0, 1.47, 17.25], [0.0, 0.0, 19.34], [2.08, 4.41, 19.34], [2.08, 2.94, 21.42], [0.0, 1.47, 21.42], [-4.18, 11.73, 23.45], [2.06, 4.37, 23.55], [1.99, 2.85, 25.64], [-0.03, 1.35, 25.57], [-4.22, 11.61, 27.62], [1.88, 4.48, 27.65], [-0.0, 5.47, 7.29], [-2.08, 4.23, 6.63], [-2.08, 2.93, 8.85], [0.0, 7.35, 8.95], [0.0, 5.87, 11.05], [-2.08, 4.38, 10.99], [-2.08, 2.94, 13.09], [-0.0, 7.36, 13.09], [0.0, 5.89, 15.17], [-2.08, 4.41, 15.17], [-2.08, 2.94, 17.25], [-0.0, 7.36, 17.25], [0.0, 5.89, 19.34], [-2.08, 4.41, 19.34], [-2.08, 2.94, 21.42], [-0.0, 7.36, 21.42], [-0.01, 5.84, 23.42], [-2.08, 4.38, 23.53], [-2.07, 2.92, 25.64], [0.0, 7.39, 25.42], [-0.21, 5.9, 27.4], [-2.06, 4.24, 27.75], [0.21, 6.93, 50.97], [-1.92, 4.04, 50.84], [-2.19, 2.0, 50.05], [-0.11, 4.97, 50.14], [1.23, 3.92, 48.78], [-0.66, 7.49, 48.92], [-4.91, 10.48, 48.8], [-2.87, 6.88, 48.68], [-1.86, 1.62, 46.88], [0.32, 4.67, 46.84], [0.19, 6.92, 46.87], [-1.83, 3.92, 46.83], [-2.86, 6.86, 44.96], [1.24, 3.95, 44.92], [-0.72, 7.59, 44.91], [-4.99, 10.45, 44.89], [-1.85, 3.94, 43.07], [-1.79, 1.7, 43.07], [0.29, 4.65, 43.0], [0.24, 6.89, 43.0], [-0.83, 7.5, 41.18], [-4.88, 10.54, 41.15], [-2.92, 6.9, 41.14], [1.3, 3.91, 41.11], [0.26, 6.86, 39.25], [-1.88, 3.95, 39.22], [-1.76, 1.71, 39.21], [0.21, 4.56, 39.18], [1.27, 3.94, 37.36], [-0.75, 7.59, 37.36], [-4.92, 10.53, 37.29], [-2.88, 6.89, 37.29], [-1.87, 1.62, 35.48], [0.32, 4.65, 35.45], [0.2, 6.9, 35.44], [-1.82, 3.91, 35.41], [-2.82, 6.83, 33.57], [1.21, 4.0, 33.48], [-0.69, 7.6, 33.48], [-5.01, 10.47, 33.53], [-1.82, 3.9, 31.6], [-1.82, 1.61, 31.55], [0.3, 4.74, 31.52], [0.14, 6.97, 31.49], [-0.9, 7.33, 29.53], [3.27, 5.23, 30.53], [-3.13, 6.93, 29.75], [1.59, 3.95, 29.72], [-6.03, 6.93, 50.97], [-4.0, 9.93, 50.84], [-4.27, 7.89, 50.05], [-6.35, 4.97, 50.14], [-5.01, 3.92, 48.78], [-6.9, 7.49, 48.92], [-2.83, 4.59, 48.8], [-0.79, 0.99, 48.68], [-3.94, 7.5, 46.88], [-5.92, 4.67, 46.84], [-6.05, 6.92, 46.87], [-3.91, 9.8, 46.83], [-0.78, 0.97, 44.96], [-5.0, 3.95, 44.92], [-6.97, 7.59, 44.91], [-2.91, 4.56, 44.89], [-3.93, 9.83, 43.07], [-3.87, 7.59, 43.07], [-5.96, 4.65, 43.0], [-6.0, 6.89, 43.0], [-7.07, 7.5, 41.18], [-2.8, 4.65, 41.15], [-0.84, 1.01, 41.14], [-4.94, 3.91, 41.11], [-5.98, 6.86, 39.25], [-3.96, 9.84, 39.22], [-3.84, 7.59, 39.21], [-6.03, 4.56, 39.18], [-4.97, 3.94, 37.36], [-6.99, 7.59, 37.36], [-2.83, 4.65, 37.29], [-0.8, 1.0, 37.29], [-3.95, 7.5, 35.48], [-5.92, 4.65, 35.45], [-6.04, 6.9, 35.44], [-3.9, 9.8, 35.41], [-0.81, 0.99, 33.53], [-4.97, 3.96, 33.51], [-7.03, 7.65, 33.56], [-2.87, 4.54, 33.45], [-3.85, 9.8, 31.81], [-3.96, 7.55, 31.77], [-5.89, 4.7, 31.58], [-6.08, 6.91, 31.69], [-6.51, 7.47, 29.55], [-3.05, 4.58, 29.86], [-0.56, 1.32, 29.61], [-5.22, 3.79, 29.62]], "relaxed_positions_A": [[-4.16, 5.47, 7.29], [-2.08, 10.12, 6.63], [-2.08, 8.82, 8.85], [-4.16, 7.35, 8.95], [-4.16, 5.87, 11.05], [-2.08, 10.27, 10.99], [-2.08, 8.83, 13.09], [-4.16, 7.36, 13.09], [-4.16, 5.89, 15.17], [-2.08, 10.3, 15.17], [-2.08, 8.83, 17.25], [-4.16, 7.36, 17.25], [-4.16, 5.89, 19.34], [-2.08, 10.3, 19.34], [-2.08, 8.83, 21.42], [-4.16, 7.36, 21.42], [-4.12, 5.9, 23.5], [-6.22, 4.45, 23.5], [-2.0, 8.88, 25.59], [-4.13, 7.49, 25.5], [-3.9, 5.92, 27.43], [-6.05, 4.5, 27.72], [-4.16, 11.35, 7.29], [2.08, 4.23, 6.63], [-6.24, 8.82, 8.85], [0.0, 1.47, 8.95], [-4.16, 11.75, 11.05], [2.08, 4.38, 10.99], [2.08, 2.94, 13.09], [0.0, 1.47, 13.09], [0.0, 0.0, 15.17], [2.08, 4.41, 15.17], [2.08, 2.94, 17.25], [0.0, 1.47, 17.25], [0.0, 0.0, 19.34], [2.08, 4.41, 19.34], [2.08, 2.94, 21.42], [0.0, 1.47, 21.42], [-4.18, 11.73, 23.46], [2.06, 4.36, 23.55], [1.98, 2.84, 25.65], [-0.03, 1.33, 25.58], [-4.21, 11.6, 27.65], [1.88, 4.5, 27.63], [-0.0, 5.47, 7.29], [-2.08, 4.23, 6.63], [-2.08, 2.93, 8.85], [0.0, 7.35, 8.95], [0.0, 5.87, 11.05], [-2.08, 4.38, 10.99], [-2.08, 2.94, 13.09], [0.0, 7.36, 13.09], [0.0, 5.89, 15.17], [-2.08, 4.41, 15.17], [-2.08, 2.94, 17.25], [0.0, 7.36, 17.25], [0.0, 5.89, 19.34], [-2.08, 4.41, 19.34], [-2.08, 2.94, 21.42], [0.0, 7.36, 21.42], [-0.01, 5.84, 23.44], [-2.08, 4.38, 23.52], [-2.05, 2.92, 25.64], [0.01, 7.39, 25.42], [-0.21, 5.92, 27.43], [-2.05, 4.23, 27.77], [0.2, 6.92, 50.99], [-1.93, 4.03, 50.86], [-2.2, 1.99, 50.07], [-0.12, 4.96, 50.16], [1.22, 3.91, 48.8], [-0.67, 7.48, 48.94], [-4.92, 10.47, 48.82], [-2.88, 6.87, 48.7], [-1.87, 1.6, 46.9], [0.31, 4.65, 46.86], [0.18, 6.91, 46.89], [-1.84, 3.9, 46.85], [-2.87, 6.84, 44.98], [1.23, 3.94, 44.94], [-0.74, 7.58, 44.93], [-5.01, 10.44, 44.9], [-1.86, 3.93, 43.09], [-1.8, 1.69, 43.08], [0.27, 4.63, 43.02], [0.23, 6.87, 43.02], [-0.84, 7.49, 41.2], [-4.9, 10.52, 41.17], [-2.93, 6.89, 41.16], [1.29, 3.9, 41.13], [0.25, 6.84, 39.27], [-1.89, 3.94, 39.24], [-1.78, 1.7, 39.22], [0.2, 4.55, 39.2], [1.26, 3.93, 37.38], [-0.76, 7.58, 37.38], [-4.93, 10.52, 37.31], [-2.9, 6.87, 37.31], [-1.88, 1.61, 35.5], [0.31, 4.64, 35.47], [0.19, 6.89, 35.46], [-1.83, 3.9, 35.43], [-2.83, 6.84, 33.56], [1.19, 3.99, 33.49], [-0.71, 7.59, 33.5], [-5.02, 10.45, 33.54], [-1.82, 3.91, 31.62], [-1.8, 1.63, 31.57], [0.31, 4.75, 31.54], [0.15, 6.98, 31.51], [-0.89, 7.34, 29.56], [3.25, 5.26, 30.53], [-3.12, 6.92, 29.75], [1.57, 3.98, 29.7], [-6.05, 6.92, 50.99], [-4.01, 9.92, 50.86], [-4.28, 7.88, 50.07], [-6.36, 4.96, 50.16], [-5.02, 3.91, 48.8], [-6.91, 7.48, 48.94], [-2.84, 4.58, 48.82], [-0.8, 0.98, 48.7], [-3.96, 7.49, 46.9], [-5.94, 4.65, 46.86], [-6.06, 6.91, 46.89], [-3.92, 9.79, 46.85], [-0.79, 0.96, 44.98], [-5.02, 3.94, 44.94], [-6.98, 7.58, 44.93], [-2.93, 4.55, 44.9], [-3.94, 9.82, 43.09], [-3.88, 7.58, 43.08], [-5.97, 4.63, 43.02], [-6.02, 6.87, 43.02], [-7.08, 7.49, 41.2], [-2.82, 4.64, 41.17], [-0.85, 1.0, 41.16], [-4.95, 3.9, 41.13], [-5.99, 6.84, 39.27], [-3.98, 9.83, 39.24], [-3.86, 7.58, 39.22], [-6.05, 4.55, 39.2], [-4.98, 3.93, 37.38], [-7.0, 7.58, 37.38], [-2.85, 4.63, 37.31], [-0.81, 0.99, 37.31], [-3.96, 7.49, 35.5], [-5.94, 4.64, 35.47], [-6.05, 6.89, 35.46], [-3.91, 9.79, 35.43], [-0.82, 0.98, 33.55], [-4.99, 3.95, 33.52], [-7.04, 7.64, 33.57], [-2.89, 4.54, 33.47], [-3.86, 9.82, 31.81], [-3.97, 7.57, 31.76], [-5.88, 4.69, 31.59], [-6.09, 6.91, 31.68], [-6.5, 7.49, 29.55], [-3.05, 4.56, 29.87], [-0.58, 1.34, 29.6], [-5.2, 3.79, 29.64]], "largest_force_eV_per_A": 0.029}, "run_times": ["structure search with the learned potential PET-MAD and D3 (162 atoms): 270 s on 16 vCPUs (AMD EPYC).", "r²SCAN+rVV10 potentials and edges of a bulk crystal in our DFT code, 2 runs (2 to 12 atoms): 13 to 20 s each on 16 vCPUs (AMD EPYC, Intel Xeon).", "HSE06 band edges of a bulk crystal in our DFT code, 2 runs (2 to 12 atoms): 19 to 51 s each on 16 vCPUs (AMD EPYC, Intel Xeon).", "r²SCAN+rVV10 relaxation of a slab in our DFT code, 3 runs (66 to 162 atoms): 44 to 229 s each on 16 vCPUs (AMD EPYC).", "r²SCAN+rVV10 single point of a slab in our DFT code, 3 runs (66 to 162 atoms): 28 to 256 s each on 16 vCPUs (AMD EPYC)."]}